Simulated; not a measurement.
{"film": "amorphous In–Zn oxide (In:Zn = 1:1)", "defect": "an oxygen vacancy", "series": "Oxygen vacancies in amorphous In–Zn oxide (In:Zn = 1:1), from site to site", "method": "Plane-wave PAW DFT in our DFT code, at the one k-point (¼, ¼, ¼) and at the film's own fixed lattice. r²SCAN found the structures, with the middle of a smooth cutoff at 330 eV in the searches and then at 540 eV. HSE06, DD-PBE0 and HISS are single points at those structures, at 510 eV. DD-PBE0 has 1/ε∞ = 0.248 of exact exchange, by the film's calculated ε∞, and HISS is a double range-separated hybrid. An even number of electrons was relaxed without spin, and then tested for a lower magnetic state in r²SCAN, but in the hybrids only at saddles with a narrow gap. \"HSE06, relaxed\" is no single point, but has each structure converged again in HSE06. At each charge DFT relaxed starting structures about the site, and for a full shell that stayed there a learned potential proposed more. The lowest form at the site was taken, which needn't be the lowest in the cell. Where hops were searched, it then settled, step by step, into any lower minimum that it reaches with its electrons kept, either over less than 0.2 eV or, if that minimum is no hop away, by a way no higher than its lowest hop. Values are for the settled form unless they say otherwise. A vacancy lies at that O site of the perfect film which is left over when all O are matched to those by the least movement, so it can move while trapped electrons stay on some of the same metals. An ionised one often settles at another site, and its main level then includes that move. Annealing, which wasn't done, would let an ionised one find lower sites and the glass close up further about it, and so raise its levels. A hop moves an O or H by over 1.5 Å to another site, or changes what an H is bonded to. It keeps any trapped electrons at every minimum and saddle on its way, and in r²SCAN has a barrier back of at least 0.15 eV. Its barrier is r²SCAN's highest saddle over the start, with no zero-point energy or correction for images. Where it has several, those within 0.1 eV of that one were tested too, and some lower ones, as where its prefactor is large. Its rate adds the waiting time over any of them that lengthens the wait by a quarter or more in some method. An untested one may still be the slowest. A rate is along that one way, and counts no time in any minimum but the start. A hop's end may fall further. A single hop may be undone, so these aren't the activation energies of diffusion. Climbing-image nudged elastic bands (NEBs) ran towards the likeliest neighbouring minima. A saddle was sought at each hump, and any that converged was relaxed down both sides, until saddles, or NEBs with no hump, joined the two ends, or a few rounds had run. The lowest hops found are given, with each sort of end in turn. Rates are from harmonic transition-state theory with quantum modes and no thermal expansion, times Skodje and Truhlar's tunnelling factor for a parabolic barrier. A prefactor is one saddle's rate divided by exp(−barrier/kT), so it includes the zero-point energy, which the barrier leaves out. Every method's rate has r²SCAN's prefactor, in which any other mode within 15 cm⁻¹ of zero counts as 15. The modes are the whole cell's, at the lower cutoff. Structures and charges are r²SCAN's. In, Ga and Zn count as bonded to O within 2.65, 2.35 and 2.5 Å, and to H within 2.45, 2.2 and 2.25. A bond to O is broken or made if it passes that by 0.15 Å on both sides. Coordinates are in Å from the O, the vacant site, the H or the middle of two H.", "film's_making": "The film is modelled by 7 cubic, periodic and stoichiometric cells of 162 atoms, with no surface and no hydrogen of their own. A learned potential cooled each from a melt, at 10 K/ps from 1,900 to 700 K, at no pressure. 5 more of this film's cells were dropped for beginning to crystallise. r²SCAN relaxed the cells to zero pressure, though a cube keeps a shear stress of about 1 GPa, and aged them: it put a vacancy (neutral, and +2) or a proton at each O, or a hydride beside each metal atom, relaxed, undid that and relaxed again, and kept any form that was over 0.04 eV lower with no O–O or metal–metal bond. A wider search can still find lower ones. A sputtered or ALD film isn't made so, and its structure may differ.", "known_errors": "At 34 sites r²SCAN's search was repeated with twice the effort and another seed. Of their 50 lowest barriers, 37 stayed within 0.05 eV. The rest moved by a median of 24%, and three several-fold, mostly as the defect began in another form. At the full cutoff and with opposite finite differences, 12 hops' r²SCAN prefactors moved by 0.08 of a decade (root mean square; 20%), but the harmonic approximation itself wasn't tested. Converged again in cells eight times as large, in r²SCAN at the lower cutoff, 61 barriers moved by 0.10 eV (root mean square; 12% of their mean), and most where the defect rearranges the film widely. Nine more had saddles whose filled level lay over r²SCAN's conduction edge or within 0.3 eV of it, and at least four of those ionised. Even with their electrons kept at the defect, the nine fell by 25% on average (17% in HSE06 at those structures), and two by over 75%. At the same structures, 31 r²SCAN barriers differed in VASP by 0.05 eV (root mean square; 6%). Against the RPA at the same structures, 36 barriers of defects with H were on average 12% lower in r²SCAN, and 7 to 8% in HSE06 and DD-PBE0, while HISS's scattered by 12%. For 24 of bare vacancies, the root mean square difference was 5% in HSE06 and DD-PBE0, 10% in r²SCAN and 14% in HISS. ", "lab_check": "We found no measured barrier or rate that is known to be this defect's, so these values are unchecked. Models of films' anneals and transistors' drift that were built on like calculations have missed their tests against measurements.", "cell": {"atoms": "In36 Zn36 O90", "side_Å": 12.81, "film's_density_g/cm³": 6.32}, "site": "cell 7, site 147 (InZn2), an O that was chosen at random, apart from its cell's others", "charges": [{"charge": "+2", "start": {"vacant_O_site_in_the_perfect_film": {"its_metals_(and_how_many_O_each_has)": "Zn at 1.86 Å (4 O), Zn at 1.88 Å (4 O), In at 2.07 Å (5 O)", "Bader_charge_e": -1.27, "electron's_potential_energy_over_the_mean_at_O_eV": -0.01}}, "search": "13 relaxations at neighbouring places, 29 NEBs and 27 saddles", "hops": [{"hop": "the vacancy moves", "saddles_on_the_way": 1, "film's_change": {"furthest_move": "O by 1.71 Å", "move_over_0.5_Å": "3 O, 1 In and 1 Zn", "bonds_broken": "3 In–O and 1 Zn–O", "bonds_made": "1 In–O and 1 Zn–O"}, "saddle": {"its_unstable_mode_moves_most": "O", "moving_O's_metals": "Zn at 1.81 Å (3 O), In at 2.08 Å (5 O), Zn at 2.46 Å (5 O)", "atoms_within_3.5_Å_of_the_moving_O_xyz": "O 0.00 0.00 0.00; Zn -0.15 -0.76 -1.63; In 0.96 1.84 0.11; Zn -1.03 -0.98 2.00; In 2.28 -0.77 1.39; O 0.72 -0.41 2.72; O -0.19 2.36 1.81; Zn -2.74 1.41 -0.77; O 2.64 1.23 -1.47; O 2.65 1.56 1.34; O -1.45 -1.98 -2.33; O -2.00 -2.54 1.05; O -2.39 0.36 2.43; O 0.77 -0.74 -3.31", "imaginary_wavenumber_cm⁻¹": 127}, "end": {"metals_about_the_emptied_site": "In2Zn2"}, "end_over_the_start_eV": {"r²SCAN": -0.59, "HSE06": -0.63, "DD-PBE0": -0.64, "HISS": -0.78, "HSE06, relaxed": -0.63}, "barrier_eV": {"r²SCAN": 0.36, "HSE06": 0.36, "DD-PBE0": 0.36, "HISS": 0.36, "HSE06, relaxed": 0.38}, "barrier's_range_across_methods": {"eV": 0.02, "percent_of_their_mean": 5}, "zero-point_change_eV": 0.0, "rates": {"100 °C": {"prefactor_THz": 1.7, "log10_of_the_rate_per_second": {"r²SCAN": 7.4, "HSE06": 7.3, "DD-PBE0": 7.3, "HISS": 7.4, "HSE06, relaxed": 7.1}, "range_in_decades": 0.3}, "250 °C": {"prefactor_THz": 1.8, "log10_of_the_rate_per_second": {"r²SCAN": 8.8, "HSE06": 8.8, "DD-PBE0": 8.7, "HISS": 8.8, "HSE06, relaxed": 8.6}, "range_in_decades": 0.2}, "400 °C": {"prefactor_THz": 1.8, "log10_of_the_rate_per_second": {"r²SCAN": 9.6, "HSE06": 9.6, "DD-PBE0": 9.5, "HISS": 9.6, "HSE06, relaxed": 9.4}, "range_in_decades": 0.1}}}, {"hop": "the vacancy moves", "saddles_on_the_way": 2, "at_the_highest": "a rearrangement on the way", "film's_change": {"furthest_move": "O by 2.01 Å", "move_over_0.5_Å": "3 O, 4 Zn and 1 In", "bonds_broken": "3 In–O and 3 Zn–O", "bonds_made": "2 In–O and 2 Zn–O"}, "saddle": {"its_unstable_mode_moves_most": "O", "moving_O's_metals": "Zn at 1.84 Å (3 O), Zn at 2.18 Å (4 O), In at 2.24 Å (6 O), In at 2.54 Å (5 O), In at 2.62 Å (5 O)", "atoms_within_3.5_Å_of_the_moving_O_xyz": "O 0.00 0.00 0.00; Zn -1.50 -0.16 -1.06; Zn 1.15 0.40 -1.81; In 1.11 -0.07 1.95; In -0.11 2.48 0.53; In 0.29 -2.60 -0.12; O 1.56 2.03 -0.92; O -0.58 -0.02 -2.80; O 0.62 -2.21 1.86; O -0.64 0.33 2.99; O 1.44 2.19 1.90; O 3.07 0.16 1.06; O 0.03 -2.78 -2.12", "imaginary_wavenumber_cm⁻¹": 142}, "end": {"metals_about_the_emptied_site": "InZn3"}, "end_over_the_start_eV": {"r²SCAN": -1.34, "HSE06": -1.49, "DD-PBE0": -1.5, "HISS": -1.81, "HSE06, relaxed": -1.47}, "barrier_eV": {"r²SCAN": 0.48, "HSE06": 0.51, "DD-PBE0": 0.51, "HISS": 0.46, "HSE06, relaxed": 0.54}, "barrier's_range_across_methods": {"eV": 0.08, "percent_of_their_mean": 15}, "zero-point_change_eV": 0.04, "other_saddles_that_slow_it": [{"over_r²SCAN's_highest_eV": {"r²SCAN": -0.07, "HSE06": -0.1, "DD-PBE0": -0.1, "HISS": -0.07}, "imaginary_wavenumber_cm⁻¹": 140, "zero-point_change_eV": 0.04, "prefactor_THz": {"100 °C": 0.033, "250 °C": 0.038, "400 °C": 0.04}}], "rates": {"100 °C": {"prefactor_THz": 0.079, "log10_of_the_rate_per_second": {"r²SCAN": 4.3, "HSE06": 3.9, "DD-PBE0": 3.9, "HISS": 4.6, "HSE06, relaxed": 3.6}, "range_in_decades": 1.0}, "250 °C": {"prefactor_THz": 0.093, "log10_of_the_rate_per_second": {"r²SCAN": 6.2, "HSE06": 5.9, "DD-PBE0": 5.9, "HISS": 6.3, "HSE06, relaxed": 5.7}, "range_in_decades": 0.7}, "400 °C": {"prefactor_THz": 0.1, "log10_of_the_rate_per_second": {"r²SCAN": 7.2, "HSE06": 7.0, "DD-PBE0": 7.0, "HISS": 7.3, "HSE06, relaxed": 6.8}, "range_in_decades": 0.5}}, "notes": ["Its rates count the other saddle given too, while the barrier and the prefactor beside them are those of r²SCAN's highest alone. A height over it is from single points at both saddles, as the search left them, with spin tested only at a narrow gap. Relaxed HSE06 takes HSE06's."]}, {"hop": "the vacancy moves", "saddles_on_the_way": 2, "at_the_highest": "a rearrangement on the way", "film's_change": {"furthest_move": "O by 2.52 Å", "move_over_0.5_Å": "5 O, 2 Zn and 2 In", "bonds_broken": "4 In–O and 3 Zn–O", "bonds_made": "3 In–O and 4 Zn–O"}, "saddle": {"its_unstable_mode_moves_most": "Zn", "moving_O's_metals": "Zn at 1.87 Å (4 O), Zn at 1.97 Å (4 O), In at 2.07 Å (5 O)", "atoms_within_3.5_Å_of_the_moving_O_xyz": "O 0.00 0.00 0.00; Zn 0.96 -1.61 -0.01; Zn 0.69 1.20 -1.40; In -0.73 -0.05 1.94; Zn -2.32 -0.56 -1.02; O -2.66 0.10 0.74; O 0.39 -0.31 -2.72; O -0.88 2.01 2.25; O 2.91 -1.39 -0.36; O 2.63 1.34 -1.66; O -0.36 2.63 -2.14; Zn -2.51 2.07 1.07; O 1.27 -2.79 1.60", "imaginary_wavenumber_cm⁻¹": 92}, "end": {"metals_about_the_emptied_site": "InZn2"}, "end_over_the_start_eV": {"r²SCAN": 0.11, "HSE06": 0.18, "DD-PBE0": 0.18, "HISS": 0.18}, "barrier_eV": {"r²SCAN": 0.65, "HSE06": 0.66, "DD-PBE0": 0.66, "HISS": 0.55, "HSE06, relaxed": 0.67}, "barrier's_range_across_methods": {"eV": 0.11, "percent_of_their_mean": 18}, "zero-point_change_eV": 0.07, "other_saddles_that_slow_it": [{"over_r²SCAN's_highest_eV": {"r²SCAN": -0.09, "HSE06": -0.03, "DD-PBE0": -0.03, "HISS": 0.06}, "imaginary_wavenumber_cm⁻¹": 135, "zero-point_change_eV": 0.03, "prefactor_THz": {"100 °C": 0.1, "250 °C": 0.12, "400 °C": 0.12}}], "rates": {"100 °C": {"prefactor_THz": 0.048, "log10_of_the_rate_per_second": {"r²SCAN": 1.9, "HSE06": 1.7, "DD-PBE0": 1.8, "HISS": 2.6, "HSE06, relaxed": 1.6}, "range_in_decades": 1.0}, "250 °C": {"prefactor_THz": 0.064, "log10_of_the_rate_per_second": {"r²SCAN": 4.5, "HSE06": 4.4, "DD-PBE0": 4.4, "HISS": 5.0, "HSE06, relaxed": 4.3}, "range_in_decades": 0.7}, "400 °C": {"prefactor_THz": 0.072, "log10_of_the_rate_per_second": {"r²SCAN": 6.0, "HSE06": 5.8, "DD-PBE0": 5.8, "HISS": 6.3, "HSE06, relaxed": 5.7}, "range_in_decades": 0.5}}, "notes": ["At the end, relaxing in HSE06 led to another structure, with a move of 1.2 Å, so that has no value.", "Its rates count the other saddle given too, while the barrier and the prefactor beside them are those of r²SCAN's highest alone. A height over it is from single points at both saddles, as the search left them, with spin tested only at a narrow gap. Relaxed HSE06 takes HSE06's."]}]}, {"charge": "0", "start": {"vacant_O_site_in_the_perfect_film": {"its_metals_(and_how_many_O_each_has)": "Zn at 1.86 Å (4 O), Zn at 1.88 Å (4 O), In at 2.07 Å (5 O)", "Bader_charge_e": -1.27, "electron's_potential_energy_over_the_mean_at_O_eV": -0.01}, "trapped_electrons": {"in_a_bond_whose_level_is_mixed_with_r²SCAN's_highest_valence_state,_or_lies_under_it": "Zn with 3 O (and gains 0.52 e), Zn with 3 O (and gains 0.34 e)", "closest_of_those_metals": "Zn–Zn at 2.66 Å, against 3.27 in the perfect film"}}, "search": "14 relaxations at neighbouring places, 17 NEBs and 15 saddles", "ionising": "It can give electrons to the conduction band. In r²SCAN the lowest such way found has its top 0.96 eV over the start. That is only an upper bound, and has no rate, since the band lies well over its true edge at this k-point.", "hops": "None with a converged saddle and its electrons trapped all the way was found within about 3.5 eV, which doesn't show that there is none."}], "note_on_the_runs": "A run of rough relaxations has up to four, with the time of all and the steps of the longest.", "run_times": ["rough r²SCAN relaxations of a search, in our DFT code, 8 runs (161 atoms): 76 to 364 s each on 8 vCPUs (AMD EPYC).", "rough r²SCAN bands, with their saddles and descents, in our DFT code, 46 runs (161 atoms): 97 to 1,526 s each on 8 vCPUs (AMD EPYC, Intel Xeon).", "r²SCAN saddle search and single point, in our DFT code, 3 runs (161 atoms): 273 to 293 s each on 8 vCPUs (AMD EPYC).", "single points in HSE06, DD-PBE0, HISS, with the search for lower states, in our DFT code, 6 runs (161 atoms): 35 to 49 s each on one H200.", "HSE06 saddle search and single point, in our DFT code, 3 runs (161 atoms): 26 to 32 s each on one H200.", "r²SCAN relaxation and single point, in our DFT code, 4 runs (161 atoms): 228 to 251 s each on 8 vCPUs (AMD EPYC).", "HSE06 relaxation and single point, in our DFT code, 3 runs (161 atoms): 21 to 27 s each on one H200.", "the whole cell's rough r²SCAN force constants, by finite differences, in our DFT code, 4 runs (161 atoms): 157 to 176 s each on one H200.", "the whole cell's rough r²SCAN force constants, by finite differences, in our DFT code, 2 runs (161 atoms): 161 to 170 s each on one H100.", "single points in r²SCAN, HSE06, DD-PBE0, HISS, with the search for lower states, in our DFT code, 4 runs (161 atoms): 37 to 46 s each on one H100."]}